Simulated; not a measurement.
{"formula": "Ag7Nb(SO4)6", "space_group": "R-3", "property": "elastic stiffness", "method": {"name": "r²SCAN, from the stresses under strains of about 1% with the atoms relaxed, at 0 K", "program": "dft", "known_error": "In our tests of r²SCAN on semiconductors and insulators without moments, the bulk modulus was typically 6% from the measured one (167 crystals), and the shear modulus 4%, mostly too high (57)."}, "notes": ["The constants are the independent ones, in Voigt's notation, with x along a and y in the plane of a and b.", "The first three moduli are a polycrystal's, as Hill's means of Reuss's and Voigt's bounds, and they give the sound speeds and the Debye temperature. The hydrostatic bulk modulus is a single crystal's, in the limit of zero pressure. The minimum conductivity is Cahill's estimate of what vibrations alone would carry in the same solid fully disordered, at high temperature, and isn't the crystal's.", "An elastically stable crystal can still have unstable vibrations.", "The remaining notes are on the crystal's structure and ground state.", "r²SCAN puts Cu's and Ag's filled d levels too high, so such a compound's gap is typically 0.8 to 1.5 eV too narrow, and can close."], "values": {"bulk_modulus_GPa": 47.2, "shear_modulus_GPa": 13.7, "young_modulus_GPa": 37.6, "poisson_ratio": 0.37, "elastically_stable": true, "elastic_constants_GPa": {"C11": 71.3, "C12": 41.1, "C13": 38.5, "C33": 52.6, "C44": 17.1, "C14": -5.5, "C15": 3.8}, "density_g_per_cm3": 4.56, "hydrostatic_bulk_modulus_GPa": 46.4, "bulk_modulus_bounds_GPa": [46.4, 47.9], "shear_modulus_bounds_GPa": [12.5, 15.0], "universal_anisotropy_index": 1.0, "bulk_over_shear_modulus": 3.43, "young_moduli_along_x_y_z_GPa": [34.5, 34.5, 26.2], "linear_compressibilities_along_x_y_z_per_TPa": [4.78, 4.78, 12.0], "longitudinal_sound_speed_km_per_s": 3.79, "transverse_sound_speed_km_per_s": 1.74, "mean_sound_speed_km_per_s": 1.96, "debye_temperature_K": 244, "minimum_lattice_thermal_conductivity_W_per_m_K": 0.71}, "structure": {"cell": {"a": 14.078, "c": 9.073}, "sites": [["Ag", "3a", 0, 0, 0], ["Ag", "18f", 0.0558, 0.4509, 0.7882], ["Nb", "3b", 0, 0, 0.5], ["S", "18f", 0.0259, 0.1976, 0.7304], ["O", "18f", 0.014, 0.7296, 0.318], ["O", "18f", 0.0165, 0.8496, 0.1226], ["O", "18f", 0.0274, 0.9013, 0.377], ["O", "18f", 0.0878, 0.5655, 0.3866]], "relaxed_in": "r²SCAN", "starting_structure": "a guess, made by putting other elements into another crystal's structure, and relaxing or resizing it with learned potentials"}, "ground_state": {"method": "r²SCAN", "program": "dft", "energy_above_hull_meV_per_atom": 0, "magnetic_order": "none"}, "run_times": {"this_property": ["r²SCAN relaxation in a fixed cell for the elastic constants, 5 runs (38 atoms, 32 k-points): from 20 s (2 steps) to 85 s (7 steps) on 16 vCPUs (Intel Xeon), summing to 5.0 min."]}}